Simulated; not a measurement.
{"material": "Im-3m W(110) on P6₃/mmc SrIn₂P₂(0001)", "family": "metals on semiconductors and insulators", "design": {"substrate": "SrIn2P2", "film": "W", "fit": 1}, "method": "One abrupt interface between two stoichiometric slabs in vacuum, at 0 K, with the film strained to the substrate. Each crystal was relaxed beforehand in r²SCAN+rVV10 in VASP. The learned potential PET-MAD ranked its faces and endings, and with D3 chose the arrangement, and but for a ferromagnet set the film's thinning and inner displacements and each slab's far face, which DFT holds as they are. r²SCAN+rVV10 in our DFT code (PAW, 480 eV, dipole correction) relaxed up to 6 Å on each side of the interface, and the same atoms of each slab alone, for up to three pairs of endings. The values are those of the pair with the highest work of separation less what its two cuts cost in the potential. Band edges are those of the unstrained bulk crystals in HSE06, plus any spin–orbit shift from r²SCAN in VASP, lined up by the atoms' potentials in each slab's middle, and followed to the interface along any field there.", "check_against_measurements": {"summary": "The barriers were compared with published measurements on 249 pairs, whatever face was measured and with a pair's two barriers related by its measured gap, and were 0.45 eV off for electrons and 0.53 for holes (root mean square), with the largest misses on wide gaps. Their differences between two substrates under one metal beat predicting none, though for electrons only narrowly without the gaps of over 5 eV, but those between two metals on one substrate didn't: they were 0.44 eV off against 0.38, though 70% of those measured at 0.2 eV or more had the right sign. The works were compared with those of 62 pairs, mostly from liquid drops on ceramics or glass and then raised by 28% (the median by which the solid metals' calculated surface energies exceed their liquids' measured surface tensions), and were 0.76 J/m² too high on average, most of all on nitrides, SiC and diamond, and their differences were worse than predicting none (1.04 against 0.54 J/m²). The dipole is unchecked. Where two metals' barriers were calculated to differ by 0.65 eV or more, the measured difference was typically a third of that, so a ranking of metals is the calculation's, and may not hold in real contacts. The 25 electron barriers that were calculated at 0.6 eV or less, with 1.5 eV or more for holes, were 0.5 eV too low on average. About a fifth of the library was added after this comparison: most of its magnets, ordered alloys and semimetals, every crystal of over 24 atoms, and those with Pr, Nd or a noble gas. Eleven electron barriers with those metals, seven of them Cr's, were then 0.77 eV off, or 0.43 without Cr on BN, which was 2.2 eV too low. Three more were stopped unfinished.", "properties": {"electron barrier": {"bar": "missed, with an error in a change of substrate of 0.63 eV, against a bar of 0.40 and 1.31 for predicting no change", "least_change_taken_as_resolved": "0.65 eV"}, "hole barrier": {"bar": "missed, with an error in a change of substrate of 0.80 eV, against a bar of 0.40 and 1.71 for predicting no change", "least_change_taken_as_resolved": "0.8 eV"}}, "failed": {"a barrier's change between two metals on one substrate": "an error of 0.44 eV, against a bar of 0.40 and 0.38 for predicting no change", "work of separation": "an error in a change of 1.04 J/m², against a bar of 0.45 and 0.54 for predicting no change"}}, "warnings": ["Nothing tests whether the two crystals would react, or whether this interface could be grown. Other faces, endings or oxygen contents can give very different values."], "caution": "Some of these results are doubtful; see the notes after them.", "substrate": {"formula": "SrIn2P2", "space_group": "P6_3/mmc", "lattice_lengths_A": [4.108, 4.108, 17.88], "face": "(0001)", "cells_in_the_ending": 1, "outer_planes_before_relaxing": "In, P at 1.1 Å", "hse06_gap_eV": 1.0, "spin_orbit_coupling_included": true, "bare_ionisation_energy_eV": 4.54, "bare_electron_affinity_eV": 3.54}, "film": {"formula": "W", "space_group": "Im-3m", "lattice_lengths_A": [3.159, 3.159, 3.159], "face": "(110)", "cells_in_the_ending": 1, "outer_planes_before_relaxing": "W, W at 2.2 Å", "bare_work_function_eV": 4.88}, "fit": "8 cells of W(110) on 4 of SrIn₂P₂(0001), with [3-31] along [1-100], in 58.4 Å² and 108 atoms; the film is strained by +4.6% and −1.0% in the plane and −1.2% along its normal", "values": {"electron_barrier_eV": 0.97, "hole_barrier_eV": 0.03, "work_of_separation_J_per_m2": 2.44, "shortest_distance_across_A": 2.74, "interface_dipole_eV": 0.38}, "standard_errors": {"electron_barrier_eV": 0.2, "hole_barrier_eV": 0.2}, "definitions": {"electron_barrier_eV": "The substrate's conduction edge less the Fermi level.", "hole_barrier_eV": "The Fermi level less the substrate's valence edge.", "work_of_separation_J_per_m2": "The energy to part the interface into two relaxed slabs, with the film still strained.", "shortest_distance_across_A": "The shortest distance between an atom of the substrate and one of the film.", "interface_dipole_eV": "How far joining raises the film's levels against the substrate's, from where a common vacuum level puts them.", "standard_errors": "Rough allowances for tied endings, a field in a slab or charge in r²SCAN's bands. They aren't statistical, and leave out the method's own error."}, "search": ["the learned potential PET-MAD, with D3's dispersion, relaxed 32 placings, and has a work of separation of 2.48 J/m² for this one", "SrIn₂P₂ ends, before relaxing and in one cell of its face, in In, P at 1.1 Å"], "other_endings": [], "bonding": "shortest distance across 2.74 Å (W–In, the film's atom first); contacts within 1.17 times their covalent radii and 0.7 Å of both atoms' shortest: W–In 18.8 per nm² at 2.74–3.49 Å", "structure": {"cell_A": [[0.0, 7.115, 0.0], [-8.215, 0.0, 0.0], [0.0, 0.0, 51.2]], "symbols": "In P Sr P In In P Sr P In In P Sr P In In P Sr P In In P Sr P In In P Sr P In In P Sr P In In P Sr P In In P Sr P In In P Sr P In In P Sr P In In P Sr P In W W W W W W W W W W W W W W W W W W W W W W W W W W W W W W W W W W W W W W W W W W W W W W W W", "substrate_atoms": 60, "positions_from_the_learned_potential_A": [[-2.05, 1.19, 6.79], [-4.11, 2.37, 8.0], [-4.11, 0.0, 9.93], [-2.05, 1.19, 11.91], [-4.11, 2.37, 13.05], [-4.11, 2.37, 15.83], [-2.05, 1.19, 16.96], [-4.11, 0.0, 18.91], [-4.11, 2.37, 20.85], [-2.05, 1.19, 21.99], [-2.05, 1.19, 24.77], [-4.11, 2.37, 25.9], [-4.09, 7.1, 27.88], [-2.01, 1.18, 29.83], [-4.12, 2.3, 30.94], [-4.11, 4.74, 6.79], [-6.16, 5.93, 8.0], [-6.16, 3.56, 9.93], [-4.11, 4.74, 11.91], [-6.16, 5.93, 13.05], [-6.16, 5.93, 15.83], [-4.11, 4.74, 16.96], [-6.16, 3.56, 18.91], [-6.16, 5.93, 20.85], [-4.11, 4.74, 21.99], [-4.11, 4.74, 24.77], [-6.16, 5.93, 25.9], [-6.17, 3.56, 27.87], [-4.16, 4.74, 29.83], [-6.24, 5.95, 31.01], [-6.16, 1.19, 6.79], [-8.22, 2.37, 8.0], [-8.21, 0.0, 9.93], [-6.16, 1.19, 11.91], [0.0, 2.37, 13.05], [0.0, 2.37, 15.83], [-6.16, 1.19, 16.96], [0.0, 0.0, 18.91], [0.0, 2.37, 20.85], [-6.16, 1.19, 21.99], [-6.16, 1.19, 24.77], [0.0, 2.37, 25.9], [-0.0, 0.0, 27.86], [-6.15, 1.16, 29.75], [-8.12, 2.42, 30.96], [-0.0, 4.74, 6.79], [-2.05, 5.93, 8.0], [-2.05, 3.56, 9.93], [0.0, 4.74, 11.91], [-2.05, 5.93, 13.05], [-2.05, 5.93, 15.83], [0.0, 4.74, 16.96], [-2.05, 3.56, 18.91], [-2.05, 5.93, 20.85], [0.0, 4.74, 21.99], [0.0, 4.74, 24.77], [-2.05, 5.93, 25.9], [-2.07, 3.56, 27.9], [-0.01, 4.77, 29.76], [-2.06, 5.91, 30.98], [-7.49, 1.42, 44.41], [-5.96, 0.98, 42.3], [-7.5, 1.43, 40.09], [-5.96, 0.98, 37.88], [-7.49, 1.42, 35.65], [-5.94, 0.98, 33.45], [-0.31, 4.09, 44.41], [-6.99, 3.65, 42.3], [-0.31, 4.09, 40.09], [-6.99, 3.65, 37.88], [-0.3, 4.09, 35.68], [-7.0, 3.65, 33.53], [-1.33, 6.76, 44.41], [-8.01, 6.32, 42.3], [-1.34, 6.76, 40.09], [-8.01, 6.32, 37.88], [-1.34, 6.76, 35.68], [-8.02, 6.31, 33.53], [-2.36, 2.31, 44.41], [-0.82, 1.87, 42.3], [-2.37, 2.32, 40.09], [-0.82, 1.87, 37.89], [-2.36, 2.31, 35.73], [-0.84, 1.87, 33.57], [-3.39, 4.98, 44.41], [-1.85, 4.54, 42.3], [-3.39, 4.98, 40.09], [-1.85, 4.54, 37.89], [-3.39, 4.99, 35.7], [-1.86, 4.52, 33.57], [-4.41, 0.53, 44.41], [-2.88, 0.09, 42.3], [-4.42, 0.54, 40.09], [-2.88, 0.09, 37.89], [-4.43, 0.54, 35.66], [-2.87, 0.1, 33.54], [-5.44, 3.2, 44.41], [-3.9, 2.76, 42.3], [-5.45, 3.2, 40.09], [-3.91, 2.76, 37.89], [-5.47, 3.21, 35.69], [-3.89, 2.77, 33.63], [-6.47, 5.87, 44.41], [-4.93, 5.43, 42.3], [-6.47, 5.87, 40.09], [-4.93, 5.43, 37.89], [-6.47, 5.88, 35.65], [-4.91, 5.4, 33.54]], "relaxed_positions_A": [[-2.05, 1.19, 6.79], [-4.11, 2.37, 8.0], [-4.11, 0.0, 9.93], [-2.05, 1.19, 11.91], [-4.11, 2.37, 13.05], [-4.11, 2.37, 15.83], [-2.05, 1.19, 16.96], [-4.11, 0.0, 18.91], [-4.11, 2.37, 20.85], [-2.05, 1.19, 21.99], [-2.05, 1.19, 24.77], [-4.11, 2.37, 25.9], [-4.1, 7.11, 27.86], [-2.0, 1.17, 29.82], [-4.14, 2.27, 30.92], [-4.11, 4.74, 6.79], [-6.16, 5.93, 8.0], [-6.16, 3.56, 9.93], [-4.11, 4.74, 11.91], [-6.16, 5.93, 13.05], [-6.16, 5.93, 15.83], [-4.11, 4.74, 16.96], [-6.16, 3.56, 18.91], [-6.16, 5.93, 20.85], [-4.11, 4.74, 21.99], [-4.11, 4.74, 24.77], [-6.16, 5.93, 25.9], [-6.16, 3.57, 27.84], [-4.17, 4.75, 29.86], [-6.25, 5.98, 31.02], [-6.16, 1.19, 6.79], [-8.22, 2.37, 8.0], [-8.21, 0.0, 9.93], [-6.16, 1.19, 11.91], [0.0, 2.37, 13.05], [0.0, 2.37, 15.83], [-6.16, 1.19, 16.96], [0.0, 0.0, 18.91], [0.0, 2.37, 20.85], [-6.16, 1.19, 21.99], [-6.16, 1.19, 24.77], [0.0, 2.37, 25.9], [0.0, 0.0, 27.82], [-6.17, 1.17, 29.73], [-8.14, 2.44, 30.94], [-0.0, 4.74, 6.79], [-2.05, 5.93, 8.0], [-2.05, 3.56, 9.93], [0.0, 4.74, 11.91], [-2.05, 5.93, 13.05], [-2.05, 5.93, 15.83], [0.0, 4.74, 16.96], [-2.05, 3.56, 18.91], [-2.05, 5.93, 20.85], [0.0, 4.74, 21.99], [0.0, 4.74, 24.77], [-2.05, 5.93, 25.9], [-2.08, 3.56, 27.89], [-0.01, 4.79, 29.75], [-2.05, 5.92, 30.99], [-7.49, 1.42, 44.41], [-5.95, 0.98, 42.29], [-7.49, 1.43, 40.09], [-5.95, 0.98, 37.88], [-7.48, 1.42, 35.65], [-5.92, 0.97, 33.41], [-0.3, 4.09, 44.41], [-6.98, 3.65, 42.29], [-0.3, 4.09, 40.09], [-6.98, 3.65, 37.88], [-0.3, 4.09, 35.67], [-7.01, 3.66, 33.51], [-1.32, 6.75, 44.41], [-8.0, 6.31, 42.29], [-1.33, 6.76, 40.09], [-8.0, 6.32, 37.88], [-1.34, 6.76, 35.68], [-8.02, 6.34, 33.51], [-2.35, 2.31, 44.41], [-0.82, 1.87, 42.29], [-2.36, 2.31, 40.09], [-0.81, 1.87, 37.88], [-2.35, 2.31, 35.73], [-0.82, 1.88, 33.55], [-3.38, 4.98, 44.41], [-1.84, 4.54, 42.29], [-3.38, 4.98, 40.09], [-1.84, 4.54, 37.89], [-3.37, 4.99, 35.7], [-1.86, 4.53, 33.56], [-4.41, 0.53, 44.41], [-2.87, 0.09, 42.29], [-4.41, 0.54, 40.09], [-2.88, 0.09, 37.89], [-4.43, 0.54, 35.65], [-2.84, 0.1, 33.52], [-5.43, 3.2, 44.41], [-3.9, 2.76, 42.29], [-5.44, 3.2, 40.09], [-3.9, 2.76, 37.89], [-5.45, 3.2, 35.68], [-3.9, 2.76, 33.6], [-6.46, 5.86, 44.41], [-4.92, 5.42, 42.29], [-6.46, 5.87, 40.09], [-4.93, 5.43, 37.88], [-6.46, 5.88, 35.65], [-4.9, 5.38, 33.51]], "largest_force_eV_per_A": 0.025}, "notes_on_the_results": {"known_limit": "Against measurements of liquid metals on crystals with a gap, this method's works of separation did worse than predicting no change. They are those of ideal, clean faces, and can be many times the measured ones, above all on diamond, SiC and nitrides. ", "warnings": ["Alone, the slab of SrIn₂P₂ has states deep in its gap, as a face that isn't fully reconstructed does. Its bare levels, the dipole and the work may therefore be far from a real surface's.", "The Fermi level has reached r²SCAN's own valence band, whose carriers hold it back, so the barriers are less sure. The edges are read just behind the relaxed atoms."]}, "run_times": ["structure search with the learned potential PET-MAD and D3 (108 atoms): 79 s on 16 vCPUs (Intel Xeon).", "r²SCAN+rVV10 potentials and edges of a bulk crystal in our DFT code (10 atoms): 7 s on 16 vCPUs (Intel Xeon).", "HSE06 band edges of a bulk crystal in our DFT code (10 atoms): 7 s on 16 vCPUs (AMD EPYC).", "r²SCAN+rVV10 relaxation of a slab in our DFT code, 3 runs (48 to 108 atoms): 24 to 154 s each on 16 vCPUs (AMD EPYC).", "r²SCAN+rVV10 single point of a slab in our DFT code (108 atoms): 409 s on 60 vCPUs (Intel Xeon).", "r²SCAN+rVV10 single point of a slab in our DFT code, 2 runs (48 to 60 atoms): 22 to 137 s each on 16 vCPUs (AMD EPYC, Intel Xeon)."]}